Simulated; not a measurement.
{"property": "nucleation of a metal on a surface: a small cluster, flat against heaped", "metal": "Zn", "atoms": 4, "substrate": "Cu(111)", "series": ["Zn clusters on Cu(111), by the number of atoms", "Clusters of 4 atoms on Cu(111), by the metal", "Clusters of 4 Zn atoms, by the substrate"], "slab": "The slab was cut from the bulk crystal, and its lowest 32 atoms are held. Its cell has 64 atoms.", "method": "Plane-wave PAW DFT, with a dipole correction, a 3×3 k-mesh and 0.15 eV of Gaussian smearing, from which the energies are extrapolated to none. r²SCAN+rVV10 (cutoff 450 eV) chose the structures. RPBE (420 eV) and PBEsol (420 eV) relaxed those again wherever they give a value, with no wider search. Each of these has its own lattice constant. In the DFT code each final energy had a search for lower electronic states with collinear spins, which doesn't try every magnetic order. There is no spin–orbit, zero-point or thermal term, and no vibrations were calculated. The free atom is in each method's lowest state, which needn't be the real atom's.", "search": "The learned potentials PET-MAD-S v1.6.0 and PET-OMat-S v1.0.0 (with D3) relaxed 200 random, grown and altered starts, and any that split or came within 4.3 Å of its periodic image was dropped. r²SCAN+rVV10 at 450 eV on a 2×2 k-mesh shifted off Γ began to relax 17 of their low structures, and went on with 6, of which 3 had the full settings. A potential also chose some of the relaxations' steps, but every structure here ends on DFT's own forces (at most 0.06 eV/Å, or 0.08 in the other relaxed methods).", "definitions": "A cluster is heaped if an atom sits on top of others, or stands over 1.2 Å above one and clearly further from the slab, so an upright one counts. Any other is called flat, and can be tilted, puckered or even three-dimensional. Either may be a saddle. One under which a bond of the slab has parted counts apart, as reacted. Reactions, alloying and defects weren't searched for. But for their difference, the energies are of the lower of flat and heaped, and a positive binding is a gain.", "known_errors": "This method missed our own marks against measurements. In r²SCAN+rVV10, dimers' binding on metals had a median error of 47% (0.09 eV; always guessing the measured median gives 34%), too strong in 6 of 14, with the right sign in 10 of 11 changes over 0.1 eV. Lone atoms' binding, nearly all on metals, had a median error of 26% (0.53 eV; always guessing the measured median gives 15%), too strong in 21 of 26, with the right sign in 48 of 62 changes over 0.1 eV. Whether the flat cluster of six is the lower gave the observed wetting in 50 of 59 pairs, and wrongly said 'wets' in 9 and 'does not wet' in 0, while guessing that metals alone are wetted gets 50. No nitride, silica or passivated face was among these. A search of twice the effort from another seed, on 25 random pairs of this sort, ended over 0.1 eV lower for 8 of 129 structures and as much higher for 1 (by at most 1.2 eV, or 11% of that one's binding against free atoms). It found 6 forms that the first hadn't, and missed 3. With a denser mesh (and a metal one layer thicker) or a wider sheet, the binding per atom of 12 clusters of four against free atoms moved by at most 0.09 eV (2%). Heaped less flat moved by at most 0.11 eV (10% of its mean size), but for one case whose new search missed the lowest heap, by 2.0 eV.", "doubts": ["Some of these results are doubtful; see the notes after them."], "energies_eV": {"heaped less flat, for the whole cluster (positive if flat is lower)": {"r²SCAN+rVV10": 0.35, "RPBE": 0.12, "PBEsol": 0.36}, "binding per atom, against lone adatoms": {"r²SCAN+rVV10": 0.06, "RPBE": -0.01, "PBEsol": 0.07}, "binding of the last atom, against a lone adatom": {"r²SCAN+rVV10": -0.01, "RPBE": -0.1, "PBEsol": 0.02}, "energy per atom over the bulk metal": {"r²SCAN+rVV10": 0.1, "RPBE": 0.03, "PBEsol": 0.1}, "binding per atom, against free atoms": {"r²SCAN+rVV10": 1.59, "RPBE": 0.71, "PBEsol": 1.49}, "binding against two clusters, of 2 and 2 atoms": {"r²SCAN+rVV10": 0.28, "RPBE": 0.1, "PBEsol": 0.29}}, "agreement_on_the_sign": {"heaped less flat, for the whole cluster (positive if flat is lower)": "all 3 methods agree", "binding per atom, against lone adatoms": "too close to tell, as a value is within 0.04 eV of zero"}, "structures_in_r²SCAN+rVV10": {"surface_cell_ang": [[10.07, 0.0], [5.04, 8.72]], "flat": {"shape": "planar", "raised_atoms": 0, "distances_between_neighbours_ang": [2.59, 2.6, 2.61, 2.61, 2.61], "each_atom's_nearest_in_the_slab_ang": ["Cu 2.47, Cu 2.48, Cu 2.60", "Cu 2.40, Cu 2.49, Cu 2.50", "Cu 2.47, Cu 2.48, Cu 2.61", "Cu 2.43, Cu 2.44, Cu 2.51"], "heights_over_the_clean_slab's_highest_atom_but_H_ang": [2.02, 1.95, 2.02, 1.95], "largest_move_of_a_slab_atom_but_H_ang": 0.1, "bader_charge_e": 0.48, "atoms'_Hirshfeld_moments_muB": [0.0, 0.0, 0.0, 0.0], "moment_of_the_cell_muB": 0.0, "work_function_eV": 4.26, "binding_within_the_cluster_lifted_off_and_frozen_eV": 0.46, "binding_of_that_frozen_cluster_to_the_slab_eV": 5.88, "distance_to_its_periodic_image_ang": 6.6, "atoms_from_its_middle_ang": ["Zn 0.65 1.13 0.03", "Zn -1.94 1.13 -0.03", "Zn -0.66 -1.12 0.03", "Zn 1.95 -1.13 -0.04"], "nearest_slab_atoms_ang": ["Cu -3.14 1.82 -1.99", "Cu 1.95 -2.60 -1.98", "Cu 3.22 -0.38 -1.98", "Cu 1.94 1.81 -1.96", "Cu -0.60 -2.58 -1.96", "Cu -1.89 -0.41 -2.00", "Cu -0.59 1.84 -2.00", "Cu 0.69 -0.39 -2.08"]}, "heaped": {"shape": "three-dimensional", "raised_atoms": 1, "distances_between_neighbours_ang": [2.43, 2.45, 2.52, 2.78, 3.09], "each_atom's_nearest_in_the_slab_ang": ["Cu 3.47", "Cu 2.42, Cu 2.48, Cu 2.51", "Cu 2.41, Cu 2.44, Cu 2.55", "Cu 2.38, Cu 2.49, Cu 2.55"], "heights_over_the_clean_slab's_highest_atom_but_H_ang": [3.26, 1.98, 1.96, 1.97], "largest_move_of_a_slab_atom_but_H_ang": 0.05, "bader_charge_e": 0.46, "atoms'_Hirshfeld_moments_muB": [0.0, 0.0, 0.0, 0.0], "moment_of_the_cell_muB": 0.0, "work_function_eV": 4.18, "binding_within_the_cluster_lifted_off_and_frozen_eV": 0.71, "binding_of_that_frozen_cluster_to_the_slab_eV": 5.28, "distance_to_its_periodic_image_ang": 6.1, "atoms_from_its_middle_ang": ["Zn 0.18 -0.55 0.97", "Zn -0.49 1.51 -0.31", "Zn 2.18 -0.05 -0.33", "Zn -1.87 -0.90 -0.32"], "nearest_slab_atoms_ang": ["Cu -3.05 -1.49 -2.31", "Cu 3.32 0.73 -2.31", "Cu -0.50 2.92 -2.29", "Cu 2.02 -1.49 -2.30", "Cu -1.77 0.71 -2.29", "Cu -0.49 -1.50 -2.31", "Cu 0.79 0.73 -2.32", "Cu 4.52 -1.46 -2.27", "Cu -1.76 -3.64 -2.27"]}}, "lone_adatom": {"binding_against_the_free_atom_eV": {"r²SCAN+rVV10": 1.52, "RPBE": 0.73, "PBEsol": 1.41}, "in_r²SCAN+rVV10": {"each_atom's_nearest_in_the_slab_ang": ["Cu 2.41, Cu 2.41, Cu 2.41"], "heights_over_the_clean_slab's_highest_atom_but_H_ang": [1.89], "largest_move_of_a_slab_atom_but_H_ang": 0.03, "bader_charge_e": 0.2, "atoms'_Hirshfeld_moments_muB": [0.0], "moment_of_the_cell_muB": 0.0, "work_function_eV": 4.44}}, "free_atom's_unpaired_electrons": {"r²SCAN+rVV10": 0.0, "RPBE": 0.0, "PBEsol": 0.0}, "bulk_metal_cohesive_energy_eV": {"r²SCAN+rVV10": 1.69, "RPBE": 0.74, "PBEsol": 1.58}, "clean_slab_in_r²SCAN+rVV10": {"work_function_eV": 4.93}, "other_runs": "Those of the lone adatom, the clean slab and the other references are in this pair's record of two atoms, and each smaller cluster's in its own.", "notes_on_the_results": {"doubts": ["With 4 Zn a learned potential gave a lower structure that came too near its periodic image, such as an endless chain, so a larger cell may hold a lower and longer shape."]}, "run_times": ["search for a cluster's structures on the learned potential PET-MAD-S v1.6.0 (68 atoms): 276 s on 8 vCPUs (Intel Xeon).", "search for a cluster's structures on the learned potential PET-OMat-S v1.0.0 (68 atoms): 227 s on 8 vCPUs (AMD EPYC).", "r²SCAN+rVV10 points of a first look at a cluster (first steps chosen on PET-MAD-S v1.6.0, corrected to them), in the DFT code, 7 runs (68 atoms): 17 to 27 s each on one H100.", "r²SCAN+rVV10 points of a first look at a cluster (first steps chosen on PET-OMat-S v1.0.0, corrected to them), in the DFT code, 10 runs (68 atoms): 15 to 26 s each on one H100.", "r²SCAN+rVV10 points that relax a cluster, with the search for lower states (first steps chosen on PET-MAD-S v1.6.0, corrected to them), in the DFT code (68 atoms): 39 s on one H100.", "r²SCAN+rVV10 points that relax a cluster, with the search for lower states (first steps chosen on PET-OMat-S v1.0.0, corrected to them), in the DFT code, 2 runs (68 atoms): 31 to 39 s each on one H100.", "RPBE points that relax a cluster, with the search for lower states (first steps chosen on PET-MAD-S v1.6.0, corrected to them), in the DFT code (68 atoms): 25 s on one H100.", "PBEsol points that relax a cluster, with the search for lower states (first steps chosen on PET-MAD-S v1.6.0, corrected to them), in the DFT code (68 atoms): 32 s on one H100.", "r²SCAN+rVV10 single points of a cluster lifted off its slab, with the search for lower states, in the DFT code, 2 runs (4 atoms): 9 to 10 s each on one H100.", "RPBE points that relax a cluster, with the search for lower states (first steps chosen on PET-OMat-S v1.0.0, corrected to them), in the DFT code (68 atoms): 26 s on one H100.", "PBEsol points that relax a cluster, with the search for lower states (first steps chosen on PET-OMat-S v1.0.0, corrected to them), in the DFT code (68 atoms): 28 s on one H100."]}